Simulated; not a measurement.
{"series": "Pairs of Si on a site of Hf with a defect between the sites in monoclinic HfO2, at the charge +2", "what_changes": "the partner", "about": "These values are gathered from the members' own records, and the series may have further members that aren't given here. A pair of members is compared in the methods that have both. The methods disagree on it if two put it in opposite orders, each by more than any stated margin, and it's otherwise too close to tell if one is within that margin. Signs are counted likewise. A percentage is null where the mean size is within the margin. Agreement between methods doesn't show that they're right.", "quantities": [{"quantity": "the relaxation volume with the Fermi level tied to the conduction band's edge, in Å³", "methods_and_checks": ["Plane-wave PAW DFT, from supercells' stresses, with each method on its own lattice. Against measurements, and as a share of their mean size, HSE06 missed the volumes of 12 dopants in Si, Ge, GaAs and diamond by 20% on average, the pressure shifts of 16 levels in Si, Ge, GaAs and InP by 19%, and the traceless dipoles of 6 defects in Si and diamond by 26%, with every clear sign right. Most of those levels' shifts are largely the band's own. No other host was checked, and so no oxide or nitride."], "members": [{"member": "an interstitial Cu", "HSE06": 0.2, "DD-r²SCAN": 1.4, "r²SCAN": 1.3}, {"member": "an interstitial N", "HSE06": 6.1, "DD-r²SCAN": 7.0, "r²SCAN": 6.9}], "agreement": {"margin": 0.7, "all methods": {"on_each_member's_sign": {"agree": 1, "disagree": 0, "too_close_to_tell": 1}, "on_each_pair's_order": {"agree": 1, "disagree": 0}}, "DD-r²SCAN against HSE06": {"on_each_member's_sign": {"agree": 1, "disagree": 0, "too_close_to_tell": 1}, "on_each_pair's_order": {"agree": 1, "disagree": 0}, "mean_difference": 1.05, "mean_absolute_difference_as_percent_of_the_mean_size": 33.3, "mean_absolute_difference_in_changes_between_members_as_percent_of_their_mean_size": 5.1}, "r²SCAN against HSE06": {"on_each_member's_sign": {"agree": 1, "disagree": 0, "too_close_to_tell": 1}, "on_each_pair's_order": {"agree": 1, "disagree": 0}, "mean_difference": 0.95, "mean_absolute_difference_as_percent_of_the_mean_size": 30.2, "mean_absolute_difference_in_changes_between_members_as_percent_of_their_mean_size": 5.1}}}]}